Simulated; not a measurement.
{"formula": "SmH2I", "space_group": "R-3m", "property": "effective masses", "method": {"name": "r²SCAN+rVV10 without spin–orbit coupling or phonons, as the bare bands' conductivity masses, averaged over each edge's carriers at 300 K", "program": "Our DFT code and BoltzTraP2 26.3.1", "known_error": "We have no test with 4f electrons in the core, and in our tests against HSE06 with spin–orbit coupling, r²SCAN's mean masses were 8% off for the electrons of 12 semiconductors and 13% off for the holes of nine, which were mostly too light."}, "notes": ["A carrier's mass is the harmonic mean over directions.", "The distance to the next band is the least at one k-point, among the states within 0.1 eV of the edge.", "Spin–orbit coupling on its heavy atoms can change the masses markedly.", "Real 4f levels, which are left out, can lie within the gap, and then take the place of a band edge.", "Coordinates of k are in the reciprocal axes of the conventional cell.", "The remaining notes are on the crystal's structure and ground state.", "Sm is calculated as trivalent, with its 4f electrons held in the core, so their moment and levels are left out. Its PAW file is pslibrary's, regenerated with an added f projector that was set by agreement with VASP.", "Sm's empty 4f level may really lie below the conduction band, and narrow the gap.", "The gap in r²SCAN+rVV10 is typically 20 to 30% too narrow, by our tests.", "The ground state's values with spin–orbit coupling are our DFT code's without it, plus the changes that VASP finds in r²SCAN, since our DFT code can't add it with our PAW files that hold 4f electrons in the core."], "caution": "Some of these results are doubtful; see the notes after them.", "values": {"electron_mass_mₑ": 1.0, "electron_masses_by_direction_mₑ": {"in the ab plane": 0.86, "along c": 1.6}, "electron_density_of_states_mass_mₑ": 4.7, "effective_density_of_conduction_states_at_300_K_per_cm3": 2.6e+20, "conduction_bottom_at": "near k = (0.31, 0.33, 1.27)", "distance_to_the_next_conduction_band_eV": 0.43, "hole_mass_mₑ": 0.41, "hole_masses_by_direction_mₑ": {"in the ab plane": 0.28, "along c": 7.5}, "hole_density_of_states_mass_mₑ": 0.63, "effective_density_of_valence_states_at_300_K_per_cm3": 1.3e+19, "valence_top_at": "Γ", "distance_to_the_next_valence_band_eV": 0.97}, "structure": {"cell": {"a": 3.932, "c": 33.446}, "sites": [["Sm", "6c", 0, 0, 0.118], ["H", "6c", 0, 0, 0.1865], ["H", "6c", 0, 0, 0.4562], ["I", "6c", 0, 0, 0.2808]], "relaxed_in": "r²SCAN+rVV10", "starting_structure": "a guess, made by putting other elements into another crystal's structure, and relaxing or resizing it with learned potentials"}, "ground_state": {"method": "r²SCAN+rVV10", "program": "our DFT code", "energy_above_hull_meV_per_atom": 0, "magnetic_order_without_4f_moments": "none"}, "notes_on_the_results": {"notes": ["HSE06 puts the conduction bottom near k = (0.1, 0.1, 0), so the electrons' masses may differ from these."]}, "run_times": {"this_property": ["Our DFT code, r²SCAN+rVV10 single point with band energies, 3 runs (8 atoms, 100 k-points): from 5 s (bands at 1 k-point) to 9 s (bands at 56 k-points) on 4 vCPUs (Intel Xeon), summing to 22 s.", "Our DFT code, r²SCAN+rVV10 single point with band energies, 4 runs (8 atoms, 100 k-points): from 7 s (bands at 320 k-points) to 14 s (bands at 252 k-points) on 16 vCPUs (Intel Xeon), summing to 39 s.", "BoltzTraP2, band interpolation and Boltzmann transport (8 atoms, 5 bands, 576 irreducible k-points): 27 s on 4 vCPUs (Intel Xeon).", "Together these used 14 vCPU-minutes."]}}